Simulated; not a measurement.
{"formula": "CaAlSiN3", "space_group": "P2_1", "property": "lattice thermal conductivity", "of": {"temperature_K": 600}, "method": {"name": "the phonons' Boltzmann equation with three-phonon, four-phonon and isotope scattering, and wave-like tunnelling between branches, on forces from r²SCAN", "program": "The DFT code, phono3py 4.13 and FourPhonon 1.3, with our own scripts for the force constants", "known_error": "In our test of r²SCAN near 300 K on 44 crystals that are bonded in three dimensions, it lay typically 13% above single crystals' measured values and 50% above polycrystals', and one in ten was off by a factor of 2."}, "notes": ["The crystal is taken as perfectly ordered, and any mixing of its elements on one kind of site, as in a solid solution, would usually lower the conductivity, and greatly if their masses differ widely.", "The conductivity is a mean over directions, for the perfect lattice as it is at 0 K, whether or not that survives to this temperature.", "The force constants were fitted to the forces in 142 randomly displaced supercells, with Born charges found by perturbation theory with r²SCAN.", "The strongest bonds set the cubic forces' share, which says little of a loosely held atom.", "The carriers' medians are weighted by the heat that each mode carries, and that of the free path needn't be the product of the other two. These medians follow whichever modes still carry the heat, so more scattering can raise them.", "Branches are counted from the lowest at each wavevector.", "The phonons' mesh has 729 wavevectors, and a listed mode's share of the heat is that of all its equivalent wavevectors together. The modes nearest Γ also stand for the longer waves that the mesh misses, so their shares, and those of the lowest frequencies, depend on the mesh.", "Tunnelling between branches is in the conductivity, and is left out of the shares of the heat and of the medians.", "An element's sites are numbered in the order in which the structure lists them.", "Wavevectors q are in the reciprocal axes of the conventional cell.", "The remaining notes are on the crystal's structure and ground state.", "The gap in r²SCAN is typically 20 to 30% too narrow, by our tests."], "values": {"conductivity_W_per_m_K": 9.9, "conductivity_by_axis_W_per_m_K": {"a": 9.1, "b": 11, "c": 9.8}, "principal_conductivities_W_per_m_K": [8.8, 9.8, 11], "isotopically_pure_conductivity_W_per_m_K": 9.9, "conductivity_in_100_nm_grains_W_per_m_K": 5.9, "conductivity_by_axis_within_one_100_nm_grain_W_per_m_K": {"a": 5.2, "b": 6.7, "c": 5.9}, "frequency_below_which_heat_is_carried_in_100_nm_grains_cm-1": {"50%": 122, "90%": 477}, "percent_of_heat_by_the_lowest_three_branches_in_100_nm_grains": 62, "lattice_thermal_diffusivity_mm2_per_s": 3.2, "isochoric_heat_capacity_MJ_per_m3_K": 3.09, "heat_carriers": {"median_free_path_nm": 69, "median_speed_km_per_s": 5.1, "median_lifetime_ps": 9.6, "percent_of_heat_capacity_that_carries_half_the_heat": 0.3}, "frequency_below_which_heat_is_carried_cm-1": {"50%": 84, "90%": 363}, "percent_of_heat_by_frequency_cm-1": {"0 to 100": 57, "100 to 200": 22, "200 to 300": 6, "300 to 400": 7, "400 to 500": 3, "500 to 600": 3, "over 600": 3}, "percent_of_heat_by_branch": {"1": 29, "2": 29, "3": 20, "4": 1, "5": 1, "6": 1, "7 to 36": 19}, "modes_that_carry_the_most_heat": [{"branch": 2, "at": "q = (0, 1/9, 0)", "equivalent_wavevectors": 2, "frequency_cm-1": 45, "speed_km_per_s": 6.0, "lifetime_ps": 76, "percent_of_heat": 4.6}, {"branch": 2, "at": "q = (1/9, 0, −1/9)", "equivalent_wavevectors": 2, "frequency_cm-1": 46, "speed_km_per_s": 6.0, "lifetime_ps": 65, "percent_of_heat": 3.7}, {"branch": 2, "at": "q = (1/9, 0, 0)", "equivalent_wavevectors": 2, "frequency_cm-1": 43, "speed_km_per_s": 5.7, "lifetime_ps": 69, "percent_of_heat": 3.5}, {"branch": 1, "at": "q = (0, 1/9, 0)", "equivalent_wavevectors": 2, "frequency_cm-1": 38, "speed_km_per_s": 5.0, "lifetime_ps": 81, "percent_of_heat": 3.5}, {"branch": 2, "at": "q = (0, 0, 1/9)", "equivalent_wavevectors": 2, "frequency_cm-1": 39, "speed_km_per_s": 5.1, "lifetime_ps": 73, "percent_of_heat": 3.0}, {"branch": 3, "at": "q = (1/9, 0, −1/9)", "equivalent_wavevectors": 2, "frequency_cm-1": 70, "speed_km_per_s": 9.0, "lifetime_ps": 20, "percent_of_heat": 2.5}, {"branch": 1, "at": "q = (1/9, 1/9, 0)", "equivalent_wavevectors": 4, "frequency_cm-1": 56, "speed_km_per_s": 5.4, "lifetime_ps": 29, "percent_of_heat": 2.3}, {"branch": 3, "at": "q = (1/9, 1/9, −1/9)", "equivalent_wavevectors": 4, "frequency_cm-1": 105, "speed_km_per_s": 9.5, "lifetime_ps": 9.2, "percent_of_heat": 2.3}], "heat_capacity_weighted_anharmonic_linewidth_percent_of_frequency": 1.8, "cubic_forces_at_classical_thermal_displacements_percent_of_harmonic": 18, "four_phonon_percent_of_heat_carrying_phonons_scattering": 7, "tunnelling_percent_of_conductivity": 6}, "structure": {"cell": {"a": 5.648, "b": 5.043, "c": 5.662, "beta": 119.6}, "sites": [["Ca", "2a", 0.1905, 0, 0.0059], ["Al", "2a", 0.1683, 0.4686, 0.6528], ["Si", "2a", 0.4833, 0.9722, 0.6499], ["N", "2a", 0.1739, 0.1059, 0.5836], ["N", "2a", 0.2604, 0.5061, 0.0166], ["N", "2a", 0.4213, 0.6305, 0.5672]], "relaxed_in": "r²SCAN", "starting_structure": "a guess, made by putting other elements into another crystal's structure, and relaxing or resizing it with learned potentials"}, "ground_state": {"method": "r²SCAN", "program": "dft", "energy_above_hull_meV_per_atom": 0, "magnetic_order": "none"}, "notes_on_the_results": {"notes": ["The direction of the lowest principal value lies 8° from the normal to b and c.", "The conductivity would be 7% higher without four-phonon scattering, and unchanged in the relaxation-time approximation.", "Our own correction for the longest sound waves, which phono3py's mesh samples poorly, gives 18% of the conductivity.", "The grains' walls are taken to scatter every phonon. The conductivity in grains includes 0.64 W/(m K) of tunnelling, which was calculated again with the walls' scattering added to the modes' widths. The values by axis within one grain include tunnelling.", "Tunnelling isn't calculated again for the mean values without four-phonon scattering and with one isotope of each element, but is held at 0.63 W/(m K).", "By the fitted force constants, the lowest optical mode at Γ is 184 cm⁻¹, with 79% of its kinetic energy on Ca and 12% on N; and the lowest mode of the waves that double the cell, at q = (0, 0, 1/2), is 52 cm⁻¹, with 35% of its kinetic energy on Ca, 35% on N (17% on N3 and 15% on N1), 15% on Si and 14% on Al. A mode can be low because its atoms are heavy, so these shares needn't show which atom is held most loosely.", "A separate calculation of its harmonic spectrum, by frozen waves, found no imaginary mode at its own wavevectors."]}, "run_times": {"this_property": ["Drawing of randomly displaced supercells: 2 s on 4 vCPUs (AMD EPYC).", "r²SCAN single point, 82 runs: from 10 s (36 atoms, 9 k-points) to 35 s (60 atoms, 6 k-points) on 4 vCPUs (AMD EPYC), summing to 25 min.", "r²SCAN single point, 64 runs: from 8 s (60 atoms, 2×2×2 k-mesh) to 15 s (60 atoms, 12 k-points) on 16 vCPUs (AMD EPYC), summing to 12 min.", "r²SCAN DFPT permittivity and Born charges with their ground state (12 atoms, 64 k-points, further k-points of its own for the field's response): 9 s on 16 vCPUs (AMD EPYC).", "phono3py and FourPhonon, phonon Boltzmann transport with three-phonon scattering and randomly sampled four-phonon processes, after a fit of force constants to given forces (12 atoms, 729 three-phonon q-points): 6.7 min on 16 vCPUs (AMD EPYC).", "Together these used 6.6 vCPU-hours."]}}